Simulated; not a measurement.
{"series": "Local modes of N_O in Hf₀.₅Zr₀.₅O₂ in hafnia's polar orthorhombic form, with Hf and Zr in alternate (001) planes, by charge", "what_changes": "the charge", "about": "These values are gathered from the members' own records, and the series may have further members that aren't given here. A pair of members is compared in the methods that have both. The methods disagree on it if two put it in opposite orders, each by more than any stated margin, and it's otherwise too close to tell if one is within that margin. Signs are counted likewise. A percentage is null where the mean size is within the margin. Agreement between methods doesn't show that they're right.", "quantities": [{"quantity": "the harmonic wavenumber of the highest local vibrational mode of the defect's light atoms and their neighbours, in cm⁻¹", "methods_and_checks": ["Plane-wave PAW DFT in VASP, by finite displacements, in cells of 64 to 224 sites. Each method relaxes the defect itself, on one fixed lattice. A mode counts as local only outside the host's phonon bands, so a defect with none may still vibrate faster than one whose mode lies in a gap between them. Another method's value is for the mode that is highest in r²SCAN, though it may not be that method's own highest. It's r²SCAN's value times their ratio, which may be from a smaller cell or fewer k-points. A small v is a vacancy. For modes of heavier atoms, r²SCAN passed a check against 45 measured lines in semiconductors, with none in an oxide. It found no mode for one. Its harmonic values of the rest were 2.0% off on average and 9% at worst, and its changes between defects in one host were 8% off, with the right sign in 269 of the 270 that were over 3%. HSE06 was about 2% off, and PBEsol and RPBE 3 to 4% too low."], "members": [{"member": "-1", "note": "In r²SCAN no such mode was found."}, {"member": "+1", "note": "In r²SCAN it lies 1% above the host's phonon bands, but so near them that the longest longitudinal optical waves, which the cell lacks, may reach it. The light atom with the largest share is N (44%), which is nearest to O at 1.54 Å and Hf at 2.15 Å.", "r²SCAN": 796.0, "HSE06": 857.0, "PBEsol": 804.0, "RPBE": 779.0}, {"member": "+2", "note": "In r²SCAN it lies 23% above the host's phonon bands. The light atom with the largest share is N (53%), which is nearest to O at 1.40 Å and Hf at 2.10 Å.", "r²SCAN": 965.0, "HSE06": 1051.0, "PBEsol": 985.0, "RPBE": 942.0}, {"member": "+3", "note": "In r²SCAN it lies 20% above the host's phonon bands. The light atom with the largest share is N (62%), which is nearest to O at 1.44 Å and O at 1.46 Å. Its form may be metastable in r²SCAN.", "r²SCAN": 937.0, "HSE06": 999.0, "PBEsol": 934.0, "RPBE": 912.0}], "agreement": {"margin": 10.0, "all methods": {"on_each_member's_sign": {"agree": 3, "disagree": 0}, "on_each_pair's_order": {"agree": 3, "disagree": 0}}, "HSE06 against r²SCAN": {"on_each_member's_sign": {"agree": 3, "disagree": 0}, "on_each_pair's_order": {"agree": 3, "disagree": 0}, "mean_difference": 69.7, "mean_absolute_difference_as_percent_of_the_mean_size": 7.7, "mean_absolute_difference_in_changes_between_members_as_percent_of_their_mean_size": 14.8}, "PBEsol against r²SCAN": {"on_each_member's_sign": {"agree": 3, "disagree": 0}, "on_each_pair's_order": {"agree": 3, "disagree": 0}, "mean_difference": 8.33, "mean_absolute_difference_as_percent_of_the_mean_size": 1.1, "mean_absolute_difference_in_changes_between_members_as_percent_of_their_mean_size": 13.6}, "RPBE against r²SCAN": {"on_each_member's_sign": {"agree": 3, "disagree": 0}, "on_each_pair's_order": {"agree": 3, "disagree": 0}, "mean_difference": -21.7, "mean_absolute_difference_as_percent_of_the_mean_size": 2.4, "mean_absolute_difference_in_changes_between_members_as_percent_of_their_mean_size": 4.7}}}]}